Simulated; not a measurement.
{"formula": "NaPaS3", "space_group": "R-3", "property": "effective masses", "method": {"name": "r²SCAN+rVV10 without spin–orbit coupling or phonons, as the bare bands' conductivity masses, averaged over each edge's carriers at 300 K", "program": "The DFT code and BoltzTraP2 26.3.1"}, "notes": ["A carrier's mass is the harmonic mean over directions.", "The distance to the next band is the least at one k-point, among the states within 0.1 eV of the edge.", "In reality an actinide's 5f bands are much changed by spin–orbit coupling and by correlation, which are left out, so the figures for any edge that is made of them are only a rough guide.", "Coordinates of k are in the reciprocal axes of the conventional cell.", "The remaining notes are on the crystal's structure and ground state.", "Few compounds of Pa have been made, so a missing competing phase is likelier than usual.", "The gap in r²SCAN+rVV10 is typically 20 to 30% too narrow, by our tests.", "With spin–orbit coupling a gap in r²SCAN+rVV10 is usually too narrow, so it needn't be nearer the real one than the gap without."], "caution": "Some of these results are doubtful; see the notes after them.", "values": {"electron_mass_mₑ": 10, "electron_masses_by_direction_mₑ": {"in the ab plane": 7.4, "along c": 42}, "electron_density_of_states_mass_mₑ": 11, "effective_density_of_conduction_states_at_300_K_per_cm3": 8.9e+20, "conduction_bottom_at": "near k = (0, 0, 0.67)", "distance_to_the_next_conduction_band_eV": 0.02, "hole_mass_mₑ": 4.4, "hole_masses_by_direction_mₑ": {"in the ab plane": 3.6, "along c": 7.8}, "hole_density_of_states_mass_mₑ": 12, "effective_density_of_valence_states_at_300_K_per_cm3": 1.1e+21, "valence_top_at": "near k = (0.06, 0, 1.39)", "distance_to_the_next_valence_band_eV": 0.0}, "structure": {"cell": {"a": 6.966, "c": 18.548}, "sites": [["Na", "6c", 0, 0, 0.1364], ["Pa", "6c", 0, 0, 0.3395], ["S", "18f", 0.0126, 0.3829, 0.9205]], "relaxed_in": "r²SCAN+rVV10", "starting_structure": "a guess, made by putting other elements into another crystal's structure, and relaxing or resizing it with learned potentials"}, "ground_state": {"method": "r²SCAN+rVV10", "program": "dft", "energy_above_hull_meV_per_atom": 18, "magnetic_order": "none"}, "notes_on_the_results": {"notes": ["HSE06 puts the conduction bottom at Γ, so the electrons' masses may differ from these.", "HSE06 puts the valence top at zone-boundary point k = (0, 0, 1.5), so the holes' masses may differ from these."], "on_the_method": {"known_error": "We have no test on bands as narrow as its electrons' and holes', whose masses depend strongly on the functional, and whose real carriers often hop as small polarons."}}, "run_times": {"this_property": ["r²SCAN+rVV10 single point with band energies, 2 runs (10 atoms, 50 k-points): 7 s (bands at 2 k-points) and 9 s (bands at 40 k-points) on 4 vCPUs (AMD EPYC).", "r²SCAN+rVV10 single point with band energies, 4 runs (10 atoms, 50 k-points): from 10 s (bands at 270 k-points) to 14 s (bands at 287 k-points) on 16 vCPUs (AMD EPYC), summing to 47 s.", "BoltzTraP2, band interpolation and Boltzmann transport (10 atoms, 15 bands, 561 irreducible k-points): 10 s on 4 vCPUs (Intel Xeon).", "Together these used 14 vCPU-minutes."]}}